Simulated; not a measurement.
{"series": "Interstitials diffusing along the coincidence interface of Si-terminated NiSi2(111) with Ta-terminated WC-type TaN(0001)", "what_changes": "the moving element", "about": "These values are gathered from the members' own records, and the series may have further members that aren't given here. A pair of members is compared in the methods that have both. The methods disagree on it if two put it in opposite orders, each by more than any stated margin, and it's otherwise too close to tell if one is within that margin. Signs are counted likewise. A percentage is null where the mean size is within the margin. Agreement between methods doesn't show that they're right.", "quantities": [{"quantity": "migration barrier in the easiest direction, in eV", "methods_and_checks": ["r²SCAN forms and saddles in the DFT code, from a learned potential's search, with the other methods as single points on those structures, scaled to their own lattices. They're at 0 K, with one defect in a small periodic cell. Each migration barrier counts from the lowest state in its own cell, so an interface that binds the mover can have a higher one than the crystal and still carry more. A migration barrier leaves out the cost of forming the defect. Antisites weren't sought beside a guest, while one of the host's own defects stands for any small group that was found with that atom less or more. Guests weren't tried inside the liner or cap. This sort missed its lab check, of activation energies along wires' interfaces. Differences between liners or caps were off by 0.39 eV, or 128% of their measured size. Real liners and caps are often amorphous, and ours are crystals. "], "members": [{"member": "H as an interstitial", "r²SCAN": 1.16, "PBEsol": 1.11, "RPBE": 1.09}, {"member": "C as an interstitial", "r²SCAN": 1.44, "PBEsol": 1.21, "RPBE": 1.24}, {"member": "N as an interstitial", "r²SCAN": 1.92, "PBEsol": 1.68, "RPBE": 1.71}, {"member": "O as an interstitial", "r²SCAN": 1.83, "PBEsol": 1.8, "RPBE": 1.74}, {"member": "the Si interstitial", "note": "In the perfect crystal its lowest form is Si on Ni and what that has displaced, which in r²SCAN is 0.61 eV under the lowest listed one with no antisite. For the Si interstitial, at the interface: its route along [-101] passes a form with an atom on another element's site, and such routes weren't sought systematically.", "r²SCAN": 1.89, "PBEsol": 1.8, "RPBE": 1.57}, {"member": "the Ni interstitial", "note": "For the Ni interstitial, at the interface: its route along [-101] passes a form with an atom on another element's site, and such routes weren't sought systematically.", "r²SCAN": 1.58, "PBEsol": 1.46, "RPBE": 1.36}], "agreement": {"margin": 0.05, "all methods": {"on_each_member's_sign": {"agree": 6, "disagree": 0}, "on_each_pair's_order": {"agree": 12, "disagree": 3}}, "PBEsol against r²SCAN": {"on_each_member's_sign": {"agree": 6, "disagree": 0}, "on_each_pair's_order": {"agree": 12, "disagree": 1, "too_close_to_tell": 2}, "mean_difference": -0.127, "mean_absolute_difference_as_percent_of_the_mean_size": 7.7, "mean_absolute_difference_in_changes_between_members_as_percent_of_their_mean_size": 30.0}, "RPBE against r²SCAN": {"on_each_member's_sign": {"agree": 6, "disagree": 0}, "on_each_pair's_order": {"agree": 12, "disagree": 1, "too_close_to_tell": 2}, "mean_difference": -0.185, "mean_absolute_difference_as_percent_of_the_mean_size": 11.3, "mean_absolute_difference_in_changes_between_members_as_percent_of_their_mean_size": 30.6}}}, {"quantity": "segregation energy of the lowest state, in eV (negative where it's bound)", "methods_and_checks": ["r²SCAN forms and saddles in the DFT code, from a learned potential's search, with the other methods as single points on those structures, scaled to their own lattices. They're at 0 K, with one defect in a small periodic cell. Each migration barrier counts from the lowest state in its own cell, so an interface that binds the mover can have a higher one than the crystal and still carry more. A migration barrier leaves out the cost of forming the defect. Antisites weren't sought beside a guest, while one of the host's own defects stands for any small group that was found with that atom less or more. Guests weren't tried inside the liner or cap. This sort missed its lab check, of activation energies along wires' interfaces. Differences between liners or caps were off by 0.39 eV, or 128% of their measured size. Real liners and caps are often amorphous, and ours are crystals. "], "members": [{"member": "H as an interstitial", "r²SCAN": -1.95, "PBEsol": -1.67, "RPBE": -1.75}, {"member": "C as an interstitial", "r²SCAN": -2.72, "PBEsol": -2.64, "RPBE": -2.54}, {"member": "N as an interstitial", "r²SCAN": -2.32, "PBEsol": -2.31, "RPBE": -2.14}, {"member": "O as an interstitial", "r²SCAN": -1.94, "PBEsol": -2.02, "RPBE": -1.87}, {"member": "the Si interstitial", "note": "In the perfect crystal its lowest form is Si on Ni and what that has displaced, which in r²SCAN is 0.61 eV under the lowest listed one with no antisite. For the Si interstitial, at the interface: its route along [-101] passes a form with an atom on another element's site, and such routes weren't sought systematically. For the Si interstitial, in the perfect crystal: its lowest form has an atom on another element's site, and might come apart.", "r²SCAN": -3.41, "PBEsol": -3.13, "RPBE": -3.0}, {"member": "the Ni interstitial", "note": "For the Ni interstitial, at the interface: its route along [-101] passes a form with an atom on another element's site, and such routes weren't sought systematically. For the Ni interstitial, in the perfect crystal: its route in any direction passes a form with an atom on another element's site, and such routes weren't sought systematically.", "r²SCAN": -1.8, "PBEsol": -1.72, "RPBE": -1.71}], "agreement": {"margin": 0.05, "all methods": {"on_each_member's_sign": {"agree": 6, "disagree": 0}, "on_each_pair's_order": {"agree": 13, "disagree": 0, "too_close_to_tell": 2}}, "PBEsol against r²SCAN": {"on_each_member's_sign": {"agree": 6, "disagree": 0}, "on_each_pair's_order": {"agree": 13, "disagree": 0, "too_close_to_tell": 2}, "mean_difference": 0.108, "mean_absolute_difference_as_percent_of_the_mean_size": 5.7, "mean_absolute_difference_in_changes_between_members_as_percent_of_their_mean_size": 24.3}, "RPBE against r²SCAN": {"on_each_member's_sign": {"agree": 6, "disagree": 0}, "on_each_pair's_order": {"agree": 13, "disagree": 0, "too_close_to_tell": 2}, "mean_difference": 0.188, "mean_absolute_difference_as_percent_of_the_mean_size": 8.0, "mean_absolute_difference_in_changes_between_members_as_percent_of_their_mean_size": 18.9}}}, {"quantity": "migration barrier in the easiest direction less the perfect crystal's, in eV", "methods_and_checks": ["r²SCAN forms and saddles in the DFT code, from a learned potential's search, with the other methods as single points on those structures, scaled to their own lattices. They're at 0 K, with one defect in a small periodic cell. Each migration barrier counts from the lowest state in its own cell, so an interface that binds the mover can have a higher one than the crystal and still carry more. A migration barrier leaves out the cost of forming the defect. Antisites weren't sought beside a guest, while one of the host's own defects stands for any small group that was found with that atom less or more. Guests weren't tried inside the liner or cap. This sort missed its lab check, of activation energies along wires' interfaces. Differences between liners or caps were off by 0.39 eV, or 128% of their measured size. Real liners and caps are often amorphous, and ours are crystals. "], "members": [{"member": "H as an interstitial", "r²SCAN": 0.89, "PBEsol": 0.7, "RPBE": 0.91}, {"member": "C as an interstitial", "r²SCAN": 0.87, "PBEsol": 0.71, "RPBE": 0.79}, {"member": "N as an interstitial", "r²SCAN": 1.5, "PBEsol": 1.33, "RPBE": 1.39}, {"member": "O as an interstitial", "r²SCAN": 0.87, "PBEsol": 1.05, "RPBE": 0.91}, {"member": "the Si interstitial", "note": "In the perfect crystal its lowest form is Si on Ni and what that has displaced, which in r²SCAN is 0.61 eV under the lowest listed one with no antisite. For the Si interstitial, at the interface: its route along [-101] passes a form with an atom on another element's site, and such routes weren't sought systematically. For the Si interstitial, in the perfect crystal: its lowest form has an atom on another element's site, and might come apart.", "r²SCAN": 0.76, "PBEsol": 0.85, "RPBE": 0.69}, {"member": "the Ni interstitial", "note": "For the Ni interstitial, at the interface: its route along [-101] passes a form with an atom on another element's site, and such routes weren't sought systematically. For the Ni interstitial, in the perfect crystal: its route in any direction passes a form with an atom on another element's site, and such routes weren't sought systematically.", "r²SCAN": -0.11, "PBEsol": -0.13, "RPBE": -0.05}], "agreement": {"margin": 0.05, "all methods": {"on_each_member's_sign": {"agree": 5, "disagree": 0, "too_close_to_tell": 1}, "on_each_pair's_order": {"agree": 10, "disagree": 2, "too_close_to_tell": 3}}, "PBEsol against r²SCAN": {"on_each_member's_sign": {"agree": 6, "disagree": 0}, "on_each_pair's_order": {"agree": 10, "disagree": 2, "too_close_to_tell": 3}, "mean_difference": -0.045, "mean_absolute_difference_as_percent_of_the_mean_size": 16.2, "mean_absolute_difference_in_changes_between_members_as_percent_of_their_mean_size": 32.8}, "RPBE against r²SCAN": {"on_each_member's_sign": {"agree": 5, "disagree": 0, "too_close_to_tell": 1}, "on_each_pair's_order": {"agree": 12, "disagree": 0, "too_close_to_tell": 3}, "mean_difference": -0.0233, "mean_absolute_difference_as_percent_of_the_mean_size": 7.6, "mean_absolute_difference_in_changes_between_members_as_percent_of_their_mean_size": 15.4}}}, {"quantity": "activation energy of that mover's dilute flux in the easiest direction less the perfect crystal's, in eV (with the segregation energy counted)", "methods_and_checks": ["r²SCAN forms and saddles in the DFT code, from a learned potential's search, with the other methods as single points on those structures, scaled to their own lattices. They're at 0 K, with one defect in a small periodic cell. Each migration barrier counts from the lowest state in its own cell, so an interface that binds the mover can have a higher one than the crystal and still carry more. A migration barrier leaves out the cost of forming the defect. Antisites weren't sought beside a guest, while one of the host's own defects stands for any small group that was found with that atom less or more. Guests weren't tried inside the liner or cap. This sort missed its lab check, of activation energies along wires' interfaces. Differences between liners or caps were off by 0.39 eV, or 128% of their measured size. Real liners and caps are often amorphous, and ours are crystals. "], "members": [{"member": "H as an interstitial", "r²SCAN": -1.06, "PBEsol": -0.96, "RPBE": -0.83}, {"member": "C as an interstitial", "r²SCAN": -1.85, "PBEsol": -1.92, "RPBE": -1.75}, {"member": "N as an interstitial", "r²SCAN": -0.81, "PBEsol": -0.99, "RPBE": -0.76}, {"member": "O as an interstitial", "r²SCAN": -1.07, "PBEsol": -0.97, "RPBE": -0.97}, {"member": "the Si interstitial", "note": "In the perfect crystal its lowest form is Si on Ni and what that has displaced, which in r²SCAN is 0.61 eV under the lowest listed one with no antisite. For the Si interstitial, at the interface: its route along [-101] passes a form with an atom on another element's site, and such routes weren't sought systematically. For the Si interstitial, in the perfect crystal: its lowest form has an atom on another element's site, and might come apart.", "r²SCAN": -2.65, "PBEsol": -2.28, "RPBE": -2.31}, {"member": "the Ni interstitial", "note": "For the Ni interstitial, at the interface: its route along [-101] passes a form with an atom on another element's site, and such routes weren't sought systematically. For the Ni interstitial, in the perfect crystal: its route in any direction passes a form with an atom on another element's site, and such routes weren't sought systematically.", "r²SCAN": -1.91, "PBEsol": -1.85, "RPBE": -1.76}], "agreement": {"margin": 0.05, "all methods": {"on_each_member's_sign": {"agree": 6, "disagree": 0}, "on_each_pair's_order": {"agree": 11, "disagree": 1, "too_close_to_tell": 3}}, "PBEsol against r²SCAN": {"on_each_member's_sign": {"agree": 6, "disagree": 0}, "on_each_pair's_order": {"agree": 11, "disagree": 1, "too_close_to_tell": 3}, "mean_difference": 0.0633, "mean_absolute_difference_as_percent_of_the_mean_size": 9.4, "mean_absolute_difference_in_changes_between_members_as_percent_of_their_mean_size": 26.3}, "RPBE against r²SCAN": {"on_each_member's_sign": {"agree": 6, "disagree": 0}, "on_each_pair's_order": {"agree": 13, "disagree": 0, "too_close_to_tell": 2}, "mean_difference": 0.162, "mean_absolute_difference_as_percent_of_the_mean_size": 10.4, "mean_absolute_difference_in_changes_between_members_as_percent_of_their_mean_size": 15.1}}}]}